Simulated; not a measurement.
{"formula": "Zr3Nb2Ir3", "space_group": "P6_3/mcm", "property": "plasma frequency and Fermi velocity", "method": {"name": "r²SCAN", "program": "The DFT code and BoltzTraP2 26.3.1", "known_error": "In our tests on 28 metals, its plasma frequencies missed the measured ones by 13% in the median and were mostly too high, most of all in the magnets Fe and FeSn, at 1.7 and 2.6 times the measured."}, "notes": ["BoltzTraP2 interpolated the bands from 2808 irreducible k-points. The sums over the Fermi surface are at 300 K, without spin–orbit coupling. The plasma frequency is Drude's, unscreened. All electrons are taken to have one mean free path λ, which isn't calculated. Correlations that make electrons heavier are left out."], "values": {"plasma_frequency_eV": 3.4, "rms_fermi_velocity_1e5_m_per_s": 3.09, "resistivity_times_mean_free_path_1e-16_ohm_m2": 14.9, "lowest_plasma_frequency_eV": 2.45, "highest_plasma_frequency_eV": 4.76, "resistivity_times_mean_free_path_along_best_axis_1e-16_ohm_m2": 8.12, "resistivity_times_mean_free_path_along_worst_axis_1e-16_ohm_m2": 25.8}, "structure": {"cell": {"a": 8.037, "c": 5.272}, "sites": [["Zr", "6g", 0.2465, 0, 0.25], ["Nb", "4d", "1/3", "2/3", 0], ["Ir", "6g", 0.5952, 0, 0.25]], "relaxed_in": "r²SCAN", "starting_structure": "a guess, made by putting other elements into another crystal's structure, and relaxing or resizing it with learned potentials"}, "ground_state": {"method": "r²SCAN", "program": "dft", "energy_above_hull_meV_per_atom": 0, "magnetic_order": "none"}, "notes_on_the_results": {"notes": ["The plasma frequency is 2.45 eV in the ab plane and 4.76 along c, with a root mean square of 3.40. On their own k-mesh, these sums have 0.85 states per eV and atom at the Fermi level.", "The resistivity times λ is 25.8 × 10⁻¹⁶ Ω m² in the ab plane and 8.12 along c, with a harmonic mean of 14.9."]}, "run_times": {"this_property": ["r²SCAN single point with band energies, 15 runs (16 atoms, 200 k-points): from 8 s (bands at 70 k-points) to 98 s (bands at 320 k-points) on 16 vCPUs, summing to 8.8 min.", "BoltzTraP2, band interpolation and Boltzmann transport, 6 runs (16 atoms, 11 bands): from 3 s (35 irreducible k-points) to 81 s (2,808 irreducible k-points) on 4 vCPUs (AMD EPYC), summing to 1.8 min.", "Together these used 2.5 vCPU-hours."]}}